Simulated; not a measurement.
{"formula": "Po2Se3", "space_group": "C2/m", "property": "orbital make-up of the electronic states", "method": {"name": "r²SCAN+rVV10, with Löwdin's projections of the states", "program": "our DFT code", "known_error": "In our tests on 61 crystals, our DFT code and VASP agreed within 0.05 eV on a centre and 1 point on a share nine times in ten, but another choice of orbitals often changes a share by 10 to 60% of itself, and typically moves a centre by 0.1 eV, or by 0.3 for an early metal's d and 0.7 for a metal's p."}, "notes": ["Our DFT code projects the states on free atoms' orbitals, made orthogonal by Löwdin's method, and our own script averages over energy, so counts and shares are approximate.", "A shell's centre is the mean energy of the middle 80% of its filled states, over all its element's atoms, and its marks are the means around their 10% and 90% points. Its count includes its share of the bonds, so a formally empty shell has one too.", "Energies are from the Fermi level, and states are counted down to −17 eV. A shell may have gaps between its marks, so its centre is a mean and needn't be a level. Weight in a distant band can pull a mark far out, and the centre too.", "Densities of states are of both spins, and are converged to about 5%, except beside narrow peaks and in dips. Those at the Fermi level are averaged over about 0.1 eV, so beside a steep edge they take in its tail.", "The rest of the states lies in shells that aren't named, such as most elements' outer s, or in no orbital, as between the atoms.", "These states are calculated without spin–orbit coupling, which would split Po 6p and Se 4p.", "The remaining notes are on the crystal's structure and ground state.", "Nearly all the compounds of Po from which the hull is built are copies of like elements' compounds, so a missing competing phase is likelier than usual."], "caution": "The crystal's structure or ground state is in some doubt; see the notes after the results.", "structure": {"cell": {"a": 13.832, "b": 4.44, "c": 9.736, "beta": 106.28}, "sites": [["Po", "4i", 0.1007, 0, 0.4486], ["Po", "4i", 0.2931, 0, 0.8522], ["Se", "4i", 0.1215, 0, 0.9648], ["Se", "4i", 0.3042, 0, 0.3501], ["Se", "4i", 0.4676, 0, 0.7419]], "relaxed_in": "r²SCAN+rVV10", "starting_structure": "a guess, made by putting other elements into another crystal's structure, with its cell estimated from like compounds, by learned potentials and a fit to DFT's volumes"}, "values": {"filled_shells": {"Po 6p": {"electrons_per_atom": 3.3, "centre_eV": null, "lower_mark_eV": null, "upper_mark_eV": -1.3}, "Se 4p": {"electrons_per_atom": 4.4, "centre_eV": -3.21, "lower_mark_eV": -5.8, "upper_mark_eV": -1.3}}, "states_at_the_fermi_level_per_eV_per_atom": 0.3, "mean_states_per_eV_per_atom_in_ranges_from_the_fermi_level": {"−1.5 to 0 eV": 0.36, "−0.3 to 0 eV": 0.27, "0 to 0.3 eV": 0.34, "0 to 1.5 eV": 0.57}, "shares_at_the_fermi_level_percent": {"Po 6p": 51, "Se 4p": 42, "the rest": 7}, "states_at_the_fermi_level_per_eV_per_atom_of_its_element": {"Po 6p": 0.38, "Se 4p": 0.21}}, "ground_state": {"method": "r²SCAN+rVV10", "program": "our DFT code", "energy_above_hull_meV_per_atom": 19, "magnetic_order": "none"}, "notes_on_the_results": {"notes": ["Part of Po 6p lies far down, among the s bands, which pull its lower mark down to −9.0 eV, and can pull its centre too, which comes out at −4.33 eV, so neither is given as a value.", "Within 1.5 eV of the Fermi level the density of states, per eV and atom and averaged over about 0.1 eV, is highest (0.73) at +1.35 eV. Within 1.5 eV of the Fermi level it is lowest (0.21) at −0.55 eV.", "The remaining notes are on the crystal's structure and ground state.", "The crystal's relaxation moved far from the starting structure.", "The crystal's strongest bonds, judged by their lengths, formed layers before its relaxation, and now form a three-dimensional network.", "The crystal lies 19 meV per atom above another structure of this formula, one built by analogy with a form of Bi₂Se₃, in space group Pnma."]}, "run_times": {"this_property": ["Our DFT code, r²SCAN+rVV10 single point with density of states (10 atoms, 324 k-points, 1,792-point k-mesh for the density of states): 1.8 min on 16 vCPUs (Intel Xeon)."]}}